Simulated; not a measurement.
{"formula": "Fr4ICl3", "space_group": "Cmmm", "property": "effective masses", "method": {"name": "r²SCAN+rVV10 without spin–orbit coupling or phonons, as the bare bands' conductivity masses, averaged over each edge's carriers at 300 K", "program": "The DFT code and BoltzTraP2 26.3.1"}, "notes": ["A carrier's mass is the harmonic mean over directions.", "The distance to the next band is the least at one k-point, among the states within 0.1 eV of the edge.", "Spin–orbit coupling on its heavy atoms can change the masses markedly.", "The remaining notes are on the crystal's structure and ground state.", "Nearly all the compounds of Fr from which the hull is built are copies of like elements' compounds, so a missing competing phase is likelier than usual.", "The gap of a halide in r²SCAN+rVV10 is typically 25 to 35% too narrow, by our tests.", "With spin–orbit coupling a gap in r²SCAN+rVV10 is usually too narrow, so it needn't be nearer the real one than the gap without."], "caution": "Some of these results are doubtful; see the notes after them.", "structure": {"cell": {"a": 10.275, "b": 14.539, "c": 5.137}, "sites": [["Fr", "4g", 0.229, 0, 0], ["Fr", "4j", 0, 0.2401, 0.5], ["I", "2c", 0.5, 0, 0.5], ["Cl", "2d", 0, 0, 0.5], ["Cl", "4e", 0.25, 0.25, 0]], "relaxed_in": "r²SCAN+rVV10", "starting_structure": "a guess, made by putting other elements into another crystal's structure, with its cell estimated from like compounds, by learned potentials and a fit to DFT's volumes"}, "values": {"electron_mass_mₑ": 0.35, "electron_masses_by_direction_mₑ": {"along a": 0.35, "along b": 0.35, "along c": 0.36}, "electron_density_of_states_mass_mₑ": 0.35, "effective_density_of_conduction_states_at_300_K_per_cm3": 5.2e+18, "conduction_bottom_at": "Γ", "distance_to_the_next_conduction_band_eV": 0.74, "hole_mass_mₑ": 4.0, "hole_masses_by_direction_mₑ": {"along c": 1.6, "along a": 9.9, "along b": 41}, "hole_density_of_states_mass_mₑ": 5.7, "effective_density_of_valence_states_at_300_K_per_cm3": 3.5e+20, "valence_top_at": "Γ", "distance_to_the_next_valence_band_eV": 0.04}, "ground_state": {"method": "r²SCAN+rVV10", "program": "dft", "energy_above_hull_meV_per_atom": 68, "magnetic_order": "none"}, "notes_on_the_results": {"on_the_method": {"known_error": "We have no test on bands as narrow as its holes', whose masses depend strongly on the functional, and whose real carriers often hop as small polarons, while in our tests the electrons' masses of 12 semiconductors were 8% off HSE06's."}}, "run_times": {"this_property": ["r²SCAN+rVV10 single point with band energies, 2 runs (8 atoms, 32 k-points): 30 s (bands at 1 k-point) and 45 s (bands at 33 k-points) on 4 vCPUs (Intel Xeon).", "r²SCAN+rVV10 single point with band energies, 5 runs (8 atoms, 32 k-points): from 21 s (bands at 49 k-points) to 48 s (bands at 320 k-points) on 16 vCPUs (Intel Xeon), summing to 3.0 min.", "BoltzTraP2, band interpolation and Boltzmann transport (8 atoms, 4 bands, 488 irreducible k-points): 16 s on 4 vCPUs (Intel Xeon).", "Together these used 55 vCPU-minutes."]}}